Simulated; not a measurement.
{"material": "amorphous Si₄₇Y₂₅Al₁₈Ti₁₀ oxynitride with 36% N", "family": "silicate, aluminate and oxynitride glasses", "design": {"Al": 18, "Mg": 0, "Sr": 0, "La": 0, "Y": 25, "Sc": 0, "Ta": 0, "Ti": 10, "nitrogen": 36}, "nominal_atomic_percent": {"Si": 18.7, "Y": 9.95, "Al": 7.16, "Ti": 3.98, "O": 38.53, "N": 21.67}, "method": "One small cell of this glass, which a learned potential quenched from the melt. r²SCAN in the DFT code relaxed the atoms without spin, in a cell whose volume the potential had set, and HSE06 was run on the result. A gap lies between a cell's highest filled and lowest empty levels at Γ, so tail and defect states count. The formation energy is from the elements' crystals and O₂ and N₂ molecules, with no correction. The quench is many orders of magnitude faster than any real melt's, and the glass has no hydrogen or pores, so a deposited film may be denser or lighter. This composition may crystallise, unmix or lose nitrogen when it is really melted.", "check_against_measurements": "None of these values has been checked against measurements.", "atoms_in_the_cell": {"Al": 6, "N": 18, "O": 32, "Si": 15, "Ti": 4, "Y": 8}, "shows_crystalline_order": false, "formation_energy_ev_per_atom": -2.515, "r2scan_gap_ev": 2.232, "hse06_gap_ev": 3.334, "relaxation": {"converged": true, "steps": 9, "energy_change_ev": -0.204, "largest_force_left_ev_per_angstrom": 0.03}, "structure_from_the_learned_potential": {"cubic_cell_side_angstrom": 10.134, "positions_angstrom": {"Al": [[4.933, 9.346, 1.484], [9.907, 9.52, 8.236], [8.725, 2.547, 0.975], [0.274, 4.216, 8.4], [3.957, 2.586, 5.076], [3.47, 3.823, 0.866]], "N": [[5.198, 1.269, 5.409], [9.39, 9.187, 4.624], [0.942, 9.795, 9.636], [6.261, 0.115, 0.622], [9.641, 7.921, 7.291], [0.716, 7.333, 1.137], [9.729, 3.51, 9.923], [4.553, 5.096, 1.775], [8.549, 8.607, 1.351], [1.919, 2.095, 0.771], [1.115, 2.961, 7.413], [9.749, 1.766, 4.955], [1.814, 4.775, 1.237], [1.027, 5.899, 8.81], [1.269, 7.512, 4.916], [3.556, 0.027, 0.561], [8.525, 6.517, 9.617], [9.917, 3.032, 2.358]], "O": [[3.027, 1.278, 8.463], [7.734, 3.313, 4.075], [4.251, 2.456, 1.75], [3.599, 3.319, 6.63], [5.367, 7.665, 1.493], [4.7, 3.872, 4.147], [6.167, 6.007, 3.916], [3.268, 6.755, 0.057], [0.355, 0.453, 6.968], [6.32, 3.815, 6.959], [6.519, 6.358, 7.013], [9.975, 4.487, 4.653], [3.487, 6.761, 6.536], [7.123, 3.164, 0.911], [8.949, 0.831, 0.847], [6.056, 8.736, 4.972], [5.276, 9.165, 8.181], [3.457, 9.01, 5.033], [7.549, 0.61, 3.474], [5.595, 5.741, 9.569], [8.8, 6.202, 2.354], [2.717, 1.732, 4.092], [9.096, 5.144, 7.514], [3.369, 3.803, 9.118], [5.937, 1.774, 8.421], [4.679, 10.131, 3.065], [8.562, 2.529, 7.275], [7.665, 0.396, 6.192], [8.645, 6.854, 5.038], [8.229, 9.601, 8.888], [3.453, 6.353, 3.928], [1.475, 10.007, 2.534]], "Si": [[9.843, 7.828, 5.554], [4.757, 6.361, 0.696], [2.947, 7.364, 5.177], [2.733, 2.837, 7.915], [8.502, 0.463, 4.764], [9.384, 3.153, 3.945], [10.001, 2.01, 6.704], [9.637, 6.539, 8.325], [0.795, 3.406, 1.023], [4.918, 9.855, 4.718], [2.236, 0.724, 9.847], [9.099, 7.02, 0.966], [7.858, 9.832, 0.35], [4.753, 5.36, 3.437], [1.71, 6.22, 0.2]], "Ti": [[0.332, 9.341, 1.236], [5.038, 0.394, 9.23], [6.632, 1.982, 6.783], [2.957, 1.213, 2.242]], "Y": [[0.737, 5.877, 3.235], [1.352, 10.114, 4.742], [6.239, 2.257, 2.736], [6.967, 8.419, 7.112], [4.639, 5.345, 7.568], [7.439, 4.496, 9.171], [7.608, 5.038, 5.568], [7.43, 7.826, 3.389]]}}, "structure_relaxed_by_dft": {"cubic_cell_side_angstrom": 10.134, "positions_angstrom": {"Al": [[4.915, 9.348, 1.472], [9.899, 9.486, 8.228], [8.72, 2.489, 0.974], [0.273, 4.201, 8.407], [3.939, 2.596, 5.084], [3.443, 3.848, 0.9]], "N": [[5.227, 1.312, 5.368], [9.32, 9.154, 4.606], [0.924, 9.78, 9.648], [6.22, 0.063, 0.535], [9.596, 7.897, 7.25], [0.667, 7.333, 1.118], [9.704, 3.522, 9.942], [4.573, 5.103, 1.789], [8.499, 8.574, 1.345], [1.913, 2.103, 0.756], [1.124, 2.931, 7.448], [9.763, 1.719, 4.968], [1.777, 4.786, 1.261], [1.015, 5.888, 8.825], [1.311, 7.594, 4.928], [3.535, 0.027, 0.575], [8.52, 6.531, 9.58], [9.882, 2.979, 2.35]], "O": [[3.036, 1.262, 8.48], [7.793, 3.337, 4.14], [4.234, 2.503, 1.811], [3.611, 3.305, 6.661], [5.36, 7.666, 1.526], [4.667, 3.918, 4.185], [6.183, 5.999, 3.935], [3.251, 6.771, 0.1], [0.381, 0.42, 6.984], [6.361, 3.824, 6.987], [6.527, 6.418, 6.93], [10.129, 4.391, 4.648], [3.503, 6.804, 6.548], [7.124, 3.135, 0.949], [8.923, 0.776, 0.813], [6.077, 8.77, 4.921], [5.199, 9.137, 8.174], [3.485, 9.059, 5.041], [7.569, 0.702, 3.454], [5.581, 5.79, 9.566], [8.74, 6.138, 2.28], [2.715, 1.732, 4.075], [9.104, 5.128, 7.514], [3.374, 3.797, 9.149], [5.971, 1.705, 8.39], [4.673, 0.022, 3.038], [8.59, 2.513, 7.282], [7.651, 0.422, 6.178], [8.852, 6.722, 4.886], [8.218, 9.554, 8.863], [3.481, 6.415, 3.937], [1.421, 10.029, 2.51]], "Si": [[9.864, 7.829, 5.533], [4.743, 6.375, 0.712], [2.986, 7.414, 5.19], [2.746, 2.834, 7.947], [8.484, 0.464, 4.757], [9.436, 3.105, 3.956], [10.02, 1.974, 6.717], [9.635, 6.524, 8.298], [0.762, 3.411, 1.049], [4.94, 9.894, 4.687], [2.22, 0.716, 9.861], [9.067, 7.007, 0.943], [7.828, 9.791, 0.322], [4.749, 5.399, 3.453], [1.696, 6.229, 0.215]], "Ti": [[0.299, 9.323, 1.236], [4.997, 0.377, 9.203], [6.649, 1.989, 6.786], [2.973, 1.246, 2.212]], "Y": [[0.639, 5.917, 3.282], [1.345, 10.098, 4.706], [6.242, 2.364, 2.839], [6.945, 8.479, 7.113], [4.679, 5.386, 7.537], [7.462, 4.526, 9.276], [7.673, 5.037, 5.617], [7.456, 7.784, 3.384]]}}, "run_times": ["a learned potential's quench at 7 K/ps in LAMMPS, 4 melts to a run, 4 runs (402 atoms): 3,453 to 3,604 s each on 4 vCPUs (Intel Xeon).", "a learned potential's quench of 6 small cells in LAMMPS (78 atoms): 237 s on 4 vCPUs (AMD EPYC).", "r²SCAN relaxation, 6 runs (78 to 83 atoms): 25 to 82 s each on 16 vCPUs (AMD EPYC, Intel Xeon).", "r²SCAN single point, 6 runs (78 to 83 atoms): 7 to 21 s each on 16 vCPUs (AMD EPYC, Intel Xeon).", "HSE06 single point, 6 runs (78 to 83 atoms): 13 to 30 s each on 16 vCPUs (AMD EPYC, Intel Xeon)."]}